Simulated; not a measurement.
{"subject": "Diffusion of the Ti vacancy along the Σ3 (111)[1-10] symmetric tilt boundary of TiN (rock salt)", "series": ["Vacancies, alone or with a guest, diffusing along the Σ3 (111)[1-10] symmetric tilt boundary of TiN (rock salt), in which the moving element changes", "Diffusion of the Ti vacancy along grain boundaries of TiN (rock salt), in which the boundary changes"], "method": "Plane-wave PAW r²SCAN, at a cutoff of 510 eV, with no spin–orbit coupling, zero-point energy, tunnelling or entropy. The periodic cell has 180 sites and one defect, 9.0 Å from its images. Its size is fixed, as are the atoms at its second boundary, 12.3 Å away. The perfect crystal's cell has 128 sites, and meshes that are about as dense. A learned potential proposed the defect's forms and the hops between them, some of several atoms at once, within about 4.5 Å of the boundary. An optimiser of ours then relaxed on r²SCAN's forces the forms that might be lowest, and the forms and saddles of the lowest routes, aiming at 0.03 eV/Å, on 6 k-points and with a Gaussian smearing of 0.25 eV. Those runs had no spin. Hops in which atoms pass from site to site in a ring round the cell were left out. Each relaxed hop was traced from end to end, in steps that move no atom by more than about 1 Å, so a short one may have no points but its ends and its top. No frequencies were calculated. Each energy is a single point on 34 k-points, with a search for lower electronic states, extrapolated from a smearing of 0.15 eV. There the program solves a few k-points and interpolates to the rest, and the search's trials take a coarser mesh. The other methods are such single points on r²SCAN's deciding structures, on 34 k-points, scaled to their own volume of TiN: PBEsol (480 eV, lengths × 0.9931) and RPBE (480 eV, lengths × 1.01). Lengths, charges and moments are r²SCAN's. A route is a chain of hops that carries the defect on without end, at least partly along the named direction, and its migration barrier is its highest point over that defect's lowest form. Of the host's atoms only Ti was sent from site to site, so forms and routes with antisites weren't sought, though any that turned up count. They could raise or lower the barrier. The clean boundary has the crystal's composition, and a strongly bound defect may mean that a real one doesn't. Each migration barrier counts from the lowest state in its own cell, so where the boundary binds the mover it can have a higher one than the crystal and still carry more.", "known_errors": "In random cases without a gap, a second search, twice as hard and on another potential, changed the easiest direction's value by 0.03 eV on average (2% of the mean value), and by over 0.1 eV in 4 of 32, and the other direction's by 0.02 eV on average (1% of the mean value), and by over 0.1 eV in 3 of 32. In tests, mostly of metals' grain boundaries, a new search in a cell of about twice the area changed the easiest direction's value by 0.15 eV on average (8% of the mean value), and by over 0.1 eV in 7 of 12, and the other direction's by 0.13 eV on average (6% of the mean value), and by over 0.1 eV in 3 of 11. One ordered boundary or interface at 0 K isn't a real one, which is more disordered and has many routes.", "lab_check": "Too few measurements could be compared to pass or fail our migration barriers in conducting compounds. The mean error of r²SCAN was 1.56 eV for 3 loosely measured activation energies of guests in films of TiN (205% of their size, with all of ours too high). Such measurements disagree widely, and a film may have open gaps between its grains.", "clean_boundary": {"method": "r²SCAN", "crystal": "rock salt", "sigma": 3, "disorientation_deg": 60.0, "energy_J_m2": 0.437, "excess_volume_A": 0.09, "roomiest_hole_radius_A": 1.84, "roomiest_hole_radius_in_the_bulk_A": 1.83, "repeat_in_coincidence_cells": 1, "found_by": "A search of 1,149 trials on interatomic potentials, ranked by the learned PET-MAD, varied the grains' slide, the boundary's number of atoms and its repeat, at the crystal's composition. r²SCAN relaxed the lowest candidates, and this is the lowest of those that ended soundly, or the simplest that ties with it."}, "in_the_perfect_crystal": [{"defect": "the Ti vacancy", "searched": {"PET-MAD": {"starts": 5, "forms": 1, "paths": 2}, "r²SCAN": {"forms": 1, "paths": 1, "further_tops_looked_at": 1}}, "forms": [{"form": "A", "emptiest_Ti_site_before_it_was_emptied": {"neighbours_A": {"N": [2.12, 2.12, 2.12, 2.12, 2.12, 2.12]}, "next_atom_beyond_those_A": 2.99, "Voronoi_volume_A3": 9.5}, "nearest_atom_to_that_site_now_A": 2.18, "over_the_lowest_form_eV": {"r²SCAN": 0.0}}], "main_hops": [{"hop": 1, "between_forms": ["A", "A"], "atoms_that_move_A": [["Ti", 2.84]], "Ti_at_the_top": {"neighbours_A": {"N": [1.86, 1.86, 2.13, 2.13]}, "next_atom_beyond_those_A": 2.47, "Voronoi_volume_A3": 10.8, "Bader_charge_e": 1.8}, "top_over_its_two_ends_eV": {"r²SCAN": [3.87, 3.87]}, "top_over_the_lowest_form_eV": {"r²SCAN": 3.87}}], "lowest_route_in_any_direction": {"hops_in_a_repeat": 1, "repeat_A": 3.0, "highest_hop": 1, "migration_barrier_eV": {"r²SCAN": 3.87, "PBEsol": 4.01, "RPBE": 3.53}}}], "at_the_boundary": [{"defect": "the Ti vacancy", "searched": {"PET-MAD": {"starts": 10, "forms": 3, "paths": 18}, "r²SCAN": {"forms": 3, "paths": 1, "further_tops_looked_at": 1}}, "forms": [{"form": "A", "emptiest_Ti_site_before_it_was_emptied": {"height_A": 2.48, "neighbours_A": {"N": [2.1, 2.1, 2.1, 2.12, 2.12, 2.12]}, "next_atom_beyond_those_A": 2.99, "Voronoi_volume_A3": 9.3}, "nearest_atom_to_that_site_now_A": 2.15, "over_the_lowest_form_eV": {"r²SCAN": 0.0}}, {"form": "B", "emptiest_Ti_site_before_it_was_emptied": {"height_A": 0.0, "neighbours_A": {"N": [2.16, 2.16, 2.16, 2.16, 2.16, 2.16]}, "next_atom_beyond_those_A": 2.99, "Voronoi_volume_A3": 10.3}, "nearest_atom_to_that_site_now_A": 2.24, "over_the_lowest_form_eV": {"r²SCAN": 0.38}}, {"form": "C", "emptiest_Ti_site_before_it_was_emptied": {"height_A": 0.0, "neighbours_A": {"N": [2.16, 2.16, 2.16, 2.16, 2.16, 2.16]}, "next_atom_beyond_those_A": 2.99, "Voronoi_volume_A3": 10.3}, "nearest_atom_to_that_site_now_A": 1.57, "host_atoms_well_off_their_sites": 1, "over_the_lowest_form_eV": {"r²SCAN": 3.18}}], "main_hops": [{"hop": 1, "between_forms": ["B", "B"], "atoms_that_move_A": [["Ti", 2.97]], "Ti_at_the_top": {"height_A": 0.0, "neighbours_A": {"N": [1.94, 1.95]}, "next_atom_beyond_those_A": 2.2, "Voronoi_volume_A3": 11.0, "Bader_charge_e": 1.77}, "top_over_its_two_ends_eV": {"r²SCAN": [2.88, 2.88]}, "top_over_the_lowest_form_eV": {"r²SCAN": 3.26}}], "lowest_route_along_[1-10]": {"hops_in_a_repeat": 1, "repeat_A": {"[1-10]": 2.99, "[11-2]": 0.0}, "highest_hop": 1, "migration_barrier_eV": {"r²SCAN": 3.26, "PBEsol": 3.39, "RPBE": 3.02}}, "lowest_route_along_[11-2]": {"hops_in_a_repeat": 1, "repeat_A": {"[1-10]": 1.5, "[11-2]": 2.59}, "highest_hop": 1, "migration_barrier_eV": {"r²SCAN": 3.26, "PBEsol": 3.39, "RPBE": 3.02}}}], "result": {"in the perfect crystal": {"migration_barrier_eV": {"r²SCAN": 3.87, "PBEsol": 4.01, "RPBE": 3.53}}, "along [1-10]": {"migration_barrier_eV": {"r²SCAN": 3.26, "PBEsol": 3.39, "RPBE": 3.02}}, "along [11-2]": {"migration_barrier_eV": {"r²SCAN": 3.26, "PBEsol": 3.39, "RPBE": 3.02}}, "segregation_energy_eV_negative_if_bound": {"r²SCAN": 0.12, "PBEsol": 0.07, "RPBE": 0.09}, "easiest_top_over_the_lowest_state_in_the_perfect_crystal_eV": {"r²SCAN": 3.37, "PBEsol": 3.46, "RPBE": 3.11}, "easiest_direction_less_the_perfect_crystal_eV": {"r²SCAN": -0.61, "PBEsol": -0.62, "RPBE": -0.51}, "agreement": "The methods agree on the sign. In r²SCAN, PBEsol and RPBE the migration barrier is lower along the boundary. They span 0.11 eV, or 18% of the largest.", "with_the_segregation_energy_counted": {"about": "That difference plus the segregation energy is the change in the activation energy of the flux that this defect carries, while it's dilute and in equilibrium with the perfect crystal. A strongly bound one soon fills its sites, and then gains less. Another defect may carry more.", "easiest_direction_less_the_perfect_crystal_eV": {"r²SCAN": -0.5, "PBEsol": -0.55, "RPBE": -0.43}, "agreement": "The methods agree on the sign. In r²SCAN, PBEsol and RPBE that flux has a lower activation energy along the boundary. They span 0.12 eV, or 22% of the largest."}, "log10_rates": {"about": "The common logarithm of (kT/h) exp(−E/kT), per second, with that migration barrier as E. The prefactor is assumed, and entropies and correlation are left out, so it may be off by a few powers of ten. It's for a defect that is already there.", "at_100_C": {"easiest direction": {"r²SCAN": -31.1, "PBEsol": -32.9, "RPBE": -27.9, "spread": 5.0}, "perfect crystal": {"r²SCAN": -39.4, "PBEsol": -41.3, "RPBE": -34.8, "spread": 6.5}}, "at_400_C": {"easiest direction": {"r²SCAN": -11.3, "PBEsol": -12.2, "RPBE": -9.5, "spread": 2.7}, "perfect crystal": {"r²SCAN": -15.8, "PBEsol": -16.9, "RPBE": -13.3, "spread": 3.6}}}}, "structures": {"of": "the Ti vacancy, at the boundary, relaxed in r²SCAN", "cell_A": [[8.9778, 0.0, 0.0], [4.4889, 7.775, 0.0], [0.0, 0.0, 24.6156]], "boundary_at_z_A": 12.31, "symbols": "N N N N N N N N N N N N N N N N N N Ti Ti Ti Ti Ti Ti Ti Ti Ti N N N N N N N N N N N N N N N N N N N N N N N N N N N N N N N N N N N N N N N N N N N N N N N N N N N N N N N N N N N N N N N N N N N N N N N N Ti Ti Ti Ti Ti Ti Ti Ti Ti Ti Ti Ti Ti Ti Ti Ti Ti Ti Ti Ti Ti Ti Ti Ti Ti Ti Ti Ti Ti Ti Ti Ti Ti Ti Ti Ti Ti Ti Ti Ti Ti Ti Ti Ti Ti Ti Ti Ti Ti Ti Ti Ti Ti Ti Ti Ti Ti Ti Ti Ti Ti Ti Ti Ti Ti Ti Ti Ti Ti Ti Ti Ti Ti Ti Ti Ti Ti Ti Ti Ti", "lowest_form_A": [[0.75, 0.43, 1.29], [0.75, 0.43, 23.32], [2.24, 3.02, 1.29], [2.24, 3.02, 23.32], [3.74, 5.62, 1.29], [3.74, 5.62, 23.32], [3.74, 0.43, 1.29], [3.74, 0.43, 23.32], [5.24, 3.02, 1.29], [5.24, 3.02, 23.32], [6.73, 5.62, 1.29], [6.73, 5.62, 23.32], [6.73, 0.43, 1.29], [6.73, 0.43, 23.32], [8.23, 3.02, 1.29], [8.23, 3.02, 23.32], [9.73, 5.62, 1.29], [9.73, 5.62, 23.32], [3.74, 2.16, 0.0], [5.24, 4.75, 0.0], [6.73, 7.34, 0.0], [6.73, 2.16, 0.0], [8.23, 4.75, 0.0], [9.73, 7.34, 0.0], [9.73, 2.16, 0.0], [11.22, 4.75, 0.0], [12.72, 7.34, 0.0], [3.74, 2.16, 3.71], [2.24, 1.3, 6.16], [0.69, 0.4, 8.56], [3.79, 2.19, 11.04], [3.74, 2.16, 13.59], [0.75, 0.43, 16.0], [2.24, 1.3, 18.45], [3.74, 2.16, 20.91], [5.24, 4.75, 3.7], [3.74, 3.88, 6.16], [2.24, 3.09, 8.56], [5.23, 4.76, 11.0], [5.23, 4.75, 13.6], [2.24, 3.02, 16.0], [3.74, 3.89, 18.45], [5.24, 4.75, 20.91], [6.73, 7.34, 3.71], [5.25, 6.48, 6.16], [3.74, 5.62, 8.6], [6.73, 7.29, 11.04], [6.73, 7.34, 13.59], [3.74, 5.61, 16.0], [5.24, 6.48, 18.45], [6.73, 7.34, 20.91], [6.73, 2.16, 3.7], [5.23, 1.3, 6.16], [3.8, 0.4, 8.56], [6.73, 2.15, 11.0], [6.73, 2.15, 13.6], [3.74, 0.43, 16.0], [5.24, 1.3, 18.45], [6.73, 2.16, 20.91], [8.23, 4.75, 3.7], [6.73, 3.89, 6.17], [5.23, 3.02, 8.61], [8.24, 4.76, 11.0], [8.23, 4.75, 13.6], [5.24, 3.02, 16.0], [6.73, 3.89, 18.45], [8.23, 4.75, 20.91], [9.72, 7.35, 3.7], [8.22, 6.48, 6.16], [6.73, 5.62, 8.61], [9.72, 7.35, 11.0], [9.72, 7.34, 13.59], [6.73, 5.62, 16.0], [8.23, 6.48, 18.45], [9.73, 7.34, 20.91], [9.73, 2.16, 3.71], [8.24, 1.3, 6.16], [6.73, 0.43, 8.6], [9.68, 2.19, 11.04], [9.72, 2.16, 13.59], [6.73, 0.43, 16.0], [8.23, 1.3, 18.45], [9.73, 2.16, 20.91], [11.22, 4.74, 3.7], [9.72, 3.88, 6.16], [8.23, 3.02, 8.61], [11.22, 4.74, 11.0], [11.22, 4.75, 13.59], [8.23, 3.02, 16.0], [9.73, 3.89, 18.45], [11.22, 4.75, 20.91], [12.72, 7.35, 3.7], [11.22, 6.48, 6.13], [9.73, 5.62, 8.6], [12.72, 7.35, 11.0], [12.72, 7.34, 13.59], [9.72, 5.61, 16.0], [11.22, 6.48, 18.45], [12.72, 7.34, 20.91], [2.24, 1.3, 2.48], [0.75, 0.43, 4.95], [3.7, 2.14, 7.43], [0.77, 0.45, 12.25], [2.24, 1.29, 14.77], [3.74, 2.16, 17.24], [0.75, 0.43, 19.66], [2.24, 1.3, 22.13], [3.74, 3.89, 2.48], [2.24, 3.02, 4.95], [5.23, 4.76, 7.37], [3.7, 3.81, 9.84], [2.24, 2.99, 12.26], [3.74, 3.89, 14.76], [5.23, 4.75, 17.25], [2.24, 3.02, 19.66], [3.74, 3.89, 22.13], [5.24, 6.48, 2.48], [3.73, 5.62, 4.94], [6.73, 7.39, 7.43], [5.28, 6.54, 9.84], [3.74, 5.62, 12.29], [5.23, 6.48, 14.76], [6.73, 7.34, 17.24], [3.74, 5.61, 19.67], [5.24, 6.48, 22.13], [5.24, 1.3, 2.48], [3.74, 0.43, 4.95], [6.73, 2.15, 7.37], [5.16, 1.3, 9.84], [3.71, 0.45, 12.26], [5.24, 1.29, 14.76], [6.73, 2.16, 17.25], [3.74, 0.43, 19.66], [5.24, 1.3, 22.13], [6.73, 3.89, 2.48], [5.24, 3.02, 4.95], [8.24, 4.76, 7.37], [6.73, 3.89, 9.86], [5.26, 3.04, 12.32], [6.73, 3.89, 14.79], [8.23, 4.75, 17.25], [5.24, 3.02, 19.67], [6.73, 3.89, 22.13], [8.23, 6.48, 2.48], [6.73, 5.61, 4.95], [9.75, 7.33, 7.32], [8.18, 6.55, 9.84], [6.73, 5.59, 12.32], [8.23, 6.48, 14.76], [9.72, 7.34, 17.24], [6.73, 5.61, 19.66], [8.23, 6.48, 22.13], [8.23, 1.3, 2.48], [6.73, 0.42, 4.94], [9.77, 2.14, 7.43], [8.31, 1.3, 9.84], [6.73, 0.43, 12.29], [8.23, 1.29, 14.76], [9.72, 2.16, 17.24], [6.73, 0.43, 19.67], [8.23, 1.3, 22.13], [9.72, 3.89, 2.48], [8.23, 3.02, 4.95], [11.22, 4.78, 7.32], [9.76, 3.81, 9.84], [8.21, 3.04, 12.32], [9.73, 3.89, 14.76], [11.22, 4.75, 17.24], [8.23, 3.02, 19.67], [9.73, 3.89, 22.13], [11.22, 6.48, 2.48], [9.74, 5.62, 4.94], [12.69, 7.33, 7.32], [11.22, 6.48, 9.8], [9.73, 5.62, 12.29], [11.22, 6.48, 14.78], [12.72, 7.34, 17.24], [9.73, 5.61, 19.67], [11.22, 6.48, 22.13]], "top_of_the_easiest_route_A": [[0.75, 0.43, 1.29], [0.75, 0.43, 23.32], [2.24, 3.02, 1.29], [2.24, 3.02, 23.32], [3.74, 5.62, 1.29], [3.74, 5.62, 23.32], [3.74, 0.43, 1.29], [3.74, 0.43, 23.32], [5.24, 3.02, 1.29], [5.24, 3.02, 23.32], [6.73, 5.62, 1.29], [6.73, 5.62, 23.32], [6.73, 0.43, 1.29], [6.73, 0.43, 23.32], [8.23, 3.02, 1.29], [8.23, 3.02, 23.32], [9.73, 5.62, 1.29], [9.73, 5.62, 23.32], [3.74, 2.16, 0.0], [5.24, 4.75, 0.0], [6.73, 7.34, 0.0], [6.73, 2.16, 0.0], [8.23, 4.75, 0.0], [9.73, 7.34, 0.0], [9.73, 2.16, 0.0], [11.22, 4.75, 0.0], [12.72, 7.34, 0.0], [3.74, 2.16, 3.7], [2.24, 1.3, 6.15], [0.74, 0.45, 8.59], [3.72, 2.15, 11.02], [3.72, 2.15, 13.59], [0.74, 0.45, 16.03], [2.24, 1.3, 18.47], [3.74, 2.16, 20.92], [5.24, 4.75, 3.7], [3.74, 3.88, 6.14], [2.25, 3.02, 8.57], [5.19, 4.79, 11.01], [5.19, 4.79, 13.61], [2.25, 3.02, 16.04], [3.74, 3.89, 18.47], [5.24, 4.75, 20.92], [6.73, 7.34, 3.7], [5.24, 6.48, 6.15], [3.72, 5.6, 8.58], [6.81, 7.37, 10.91], [6.8, 7.37, 13.7], [3.72, 5.6, 16.04], [5.24, 6.48, 18.46], [6.73, 7.34, 20.92], [6.73, 2.16, 3.7], [5.24, 1.3, 6.15], [3.74, 0.43, 8.6], [6.75, 2.16, 11.03], [6.75, 2.17, 13.58], [3.74, 0.44, 16.02], [5.24, 1.3, 18.46], [6.73, 2.16, 20.92], [8.23, 4.75, 3.7], [6.73, 3.88, 6.15], [5.24, 3.03, 8.61], [8.27, 4.72, 10.97], [8.27, 4.72, 13.64], [5.24, 3.03, 16.0], [6.73, 3.88, 18.47], [8.23, 4.75, 20.92], [9.73, 7.35, 3.7], [8.23, 6.48, 6.14], [6.74, 5.61, 8.59], [9.72, 7.33, 11.02], [9.72, 7.33, 13.6], [6.74, 5.61, 16.03], [8.23, 6.48, 18.47], [9.73, 7.34, 20.92], [9.72, 2.16, 3.7], [8.22, 1.3, 6.15], [6.74, 0.43, 8.61], [9.72, 2.22, 10.97], [9.72, 2.22, 13.65], [6.74, 0.43, 16.01], [8.22, 1.3, 18.47], [9.72, 2.16, 20.92], [11.22, 4.75, 3.7], [9.72, 3.88, 6.15], [8.22, 3.02, 8.6], [11.18, 4.72, 10.99], [11.18, 4.72, 13.62], [8.22, 3.02, 16.01], [9.72, 3.89, 18.47], [11.22, 4.75, 20.92], [12.72, 7.34, 3.7], [11.22, 6.48, 6.14], [9.73, 5.62, 8.56], [12.73, 7.28, 11.0], [12.73, 7.28, 13.61], [9.72, 5.62, 16.05], [11.22, 6.48, 18.47], [12.72, 7.34, 20.92], [2.24, 1.3, 2.48], [0.75, 0.43, 4.94], [3.73, 2.16, 7.36], [2.21, 1.31, 9.85], [2.21, 1.31, 14.77], [3.73, 2.16, 17.26], [0.75, 0.44, 19.68], [2.24, 1.3, 22.14], [3.74, 3.89, 2.48], [2.24, 3.02, 4.93], [5.24, 4.74, 7.36], [3.74, 3.88, 9.82], [2.18, 3.0, 12.31], [3.74, 3.88, 14.79], [5.24, 4.74, 17.25], [2.24, 3.02, 19.68], [3.74, 3.89, 22.14], [5.24, 6.48, 2.48], [3.74, 5.61, 4.94], [6.74, 7.35, 7.36], [5.22, 6.49, 9.71], [3.54, 5.53, 12.31], [5.22, 6.49, 14.9], [6.74, 7.35, 17.26], [3.74, 5.61, 19.68], [5.24, 6.48, 22.14], [5.24, 1.3, 2.48], [3.74, 0.43, 4.94], [6.73, 2.16, 7.38], [5.24, 1.3, 9.82], [3.73, 0.43, 12.31], [5.24, 1.3, 14.8], [6.73, 2.16, 17.24], [3.74, 0.43, 19.67], [5.24, 1.3, 22.14], [6.73, 3.89, 2.48], [5.24, 3.02, 4.94], [8.22, 4.76, 7.36], [6.75, 3.91, 9.88], [5.2, 3.04, 12.31], [6.75, 3.91, 14.74], [8.21, 4.76, 17.26], [5.24, 3.02, 19.68], [6.73, 3.89, 22.13], [8.23, 6.48, 2.48], [6.73, 5.61, 4.94], [9.73, 7.33, 7.36], [8.24, 6.44, 9.83], [5.81, 6.45, 12.31], [8.24, 6.44, 14.79], [9.73, 7.33, 17.26], [6.74, 5.61, 19.68], [8.23, 6.48, 22.14], [8.23, 1.3, 2.48], [6.73, 0.44, 4.94], [9.72, 2.14, 7.36], [8.26, 1.27, 9.9], [6.75, 0.39, 12.31], [8.26, 1.27, 14.71], [9.72, 2.14, 17.25], [6.73, 0.44, 19.68], [8.23, 1.3, 22.14], [9.73, 3.89, 2.48], [8.23, 3.02, 4.94], [11.23, 4.76, 7.35], [9.75, 3.9, 9.77], [8.29, 3.05, 12.31], [9.74, 3.9, 14.85], [11.23, 4.76, 17.26], [8.23, 3.02, 19.68], [9.73, 3.89, 22.13], [11.22, 6.48, 2.48], [9.72, 5.62, 4.93], [12.71, 7.35, 7.37], [11.22, 6.47, 9.82], [9.67, 5.57, 12.31], [11.22, 6.47, 14.8], [12.71, 7.35, 17.25], [9.72, 5.62, 19.69], [11.22, 6.48, 22.14]]}, "run_times": ["search for forms and paths on the learned potential PET-MAD (179 atoms): 270 s on 16 vCPUs (Intel Xeon).", "force constants on the learned potential PET-MAD, from which DFT's optimiser starts, 3 runs (179 atoms): 50 to 101 s each on 8 vCPUs (AMD EPYC, Intel Xeon).", "r²SCAN relaxations of forms, paths and saddles in the DFT code, 3 runs (179 atoms): 28 to 40 s each on one H100.", "search for forms and paths on the learned potential PET-MAD, 5 runs (127 to 179 atoms): 2 to 133 s each on 8 vCPUs (AMD EPYC, Intel Xeon).", "r²SCAN single point, with a search for lower electronic states, in the DFT code, 4 runs (179 atoms): 47 to 59 s each on one H100.", "PBEsol stresses of the perfect crystal, for its lattice, in the DFT code (2 atoms): 5 s on 16 vCPUs (AMD EPYC).", "PBEsol single point, with a search for lower electronic states, in the DFT code, 2 runs (179 atoms): 30 to 33 s each on one H100.", "RPBE stresses of the perfect crystal, for its lattice, in the DFT code (2 atoms): 5 s on 16 vCPUs (AMD EPYC).", "RPBE single point, with a search for lower electronic states, in the DFT code, 2 runs (179 atoms): 28 to 31 s each on one H100.", "r²SCAN single point, with a search for lower electronic states, in the DFT code, 4 runs (127 to 180 atoms): 272 to 654 s each on 16 vCPUs (AMD EPYC).", "PBEsol single point, with a search for lower electronic states, in the DFT code, 2 runs (128 to 180 atoms): 151 to 348 s each on 16 vCPUs (AMD EPYC).", "RPBE single point, with a search for lower electronic states, in the DFT code, 2 runs (128 to 180 atoms): 141 to 411 s each on 16 vCPUs (AMD EPYC).", "r²SCAN relaxations of forms, paths and saddles in the DFT code, 2 runs (127 atoms): 527 to 565 s each on 8 vCPUs (AMD EPYC).", "PBEsol single point, with a search for lower electronic states, in the DFT code, 2 runs (127 atoms): 18 to 22 s each on one H200.", "RPBE single point, with a search for lower electronic states, in the DFT code, 2 runs (127 atoms): 20 to 22 s each on one H200."]}